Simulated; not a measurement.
{"series": "Adsorption of the compounds MCl3 on fluorinated monoclinic HfO₂(-111), with 18.3 F per nm²", "what_changes": "the central atom M", "about": "These values are gathered from the members' own records, and the series may have further members that aren't given here. A pair of members is compared in the methods that have both. The methods disagree on it if two put it in opposite orders, each by more than any stated margin, and it's otherwise too close to tell if one is within that margin. Signs are counted likewise. A percentage is null where the mean size is within the margin. Agreement between methods doesn't show that they're right.", "quantities": [{"quantity": "adsorption energy, in eV", "methods_and_checks": ["Plane-wave PAW DFT, with one adsorbate in a periodic slab's cell. A learned potential proposed the poses, r²SCAN+rVV10 relaxed the best, and the other functionals took its lowest structure, which they relaxed again on metals and left as it was elsewhere, so another form may be lower in them. Each value is for the lowest structure found in which the adsorbate stays whole, counted from the clean slab and the free adsorbate, and is negative for binding. A member that reacted in every start, or in effect in its lowest structure, is missing. Reactions weren't searched for and no barrier was calculated, so a member with no remark on a lower product may be only metastable too. Members can also differ in their cell, as each one's coverage shows, and unlike surfaces in their slab's thickness and in how fully they're ended."], "members": [{"member": "BCl3", "note": "0.8 per nm²; no bond to the surface; counted from a metastable form of the clean slab; its class is unchecked against measurements", "r²SCAN+rVV10": -0.44, "rev-vdW-DF2": -0.32, "RPBE-D3": -0.29, "HSE06-D3": -0.51, "ωB97M-V": -0.48}, {"member": "AlCl3", "note": "0.8 per nm²; Cl bonded to the surface's Hf at 2.58 Å, with 2 Hf–O and 2 Hf–F bonds of the slab opened; counted from a metastable form of the clean slab; counted from the monomer, though its vapour can be largely dimers; its class is unchecked against measurements", "r²SCAN+rVV10": -1.54, "rev-vdW-DF2": -1.32, "RPBE-D3": -1.22, "HSE06-D3": -1.62, "ωB97M-V": -1.67}, {"member": "PCl3", "note": "0.8 per nm²; P partly bonded to the surface's Hf at 3.28 Å; counted from a metastable form of the clean slab; its class is unchecked against measurements", "r²SCAN+rVV10": -0.56, "rev-vdW-DF2": -0.35, "RPBE-D3": -0.26, "HSE06-D3": -0.67, "ωB97M-V": -0.58}, {"member": "GaCl3", "note": "0.8 per nm²; Cl bonded to the surface's Hf at 2.80 Å, with 1 Hf–F bond of the slab opened; counted from a metastable form of the clean slab; counted from the monomer, though its vapour can be largely dimers; its class is unchecked against measurements", "r²SCAN+rVV10": -1.01, "rev-vdW-DF2": -0.67, "RPBE-D3": -0.46, "HSE06-D3": -1.09, "ωB97M-V": -1.02}, {"member": "InCl3", "note": "0.8 per nm²; Cl bonded to the surface's Hf at 2.51 Å, with 1 In–Cl bond much stretched, with 2 Hf–F bonds of the slab opened; counted from a metastable form of the clean slab; counted from the monomer, though its vapour can be largely dimers; its class is unchecked against measurements; its own record has a doubt", "r²SCAN+rVV10": -1.23, "rev-vdW-DF2": -0.78, "RPBE-D3": -0.5, "HSE06-D3": -1.27, "ωB97M-V": -1.23}], "agreement": {"margin": 0.05, "all methods": {"on_each_member's_sign": {"agree": 5, "disagree": 0}, "on_each_pair's_order": {"agree": 8, "disagree": 0, "too_close_to_tell": 2}}, "rev-vdW-DF2 against r²SCAN+rVV10": {"on_each_member's_sign": {"agree": 5, "disagree": 0}, "on_each_pair's_order": {"agree": 9, "disagree": 0, "too_close_to_tell": 1}, "mean_difference": 0.268, "mean_absolute_difference_as_percent_of_the_mean_size": 28.0, "mean_absolute_difference_in_changes_between_members_as_percent_of_their_mean_size": 27.5}, "RPBE-D3 against r²SCAN+rVV10": {"on_each_member's_sign": {"agree": 5, "disagree": 0}, "on_each_pair's_order": {"agree": 8, "disagree": 0, "too_close_to_tell": 2}, "mean_difference": 0.41, "mean_absolute_difference_as_percent_of_the_mean_size": 42.9, "mean_absolute_difference_in_changes_between_members_as_percent_of_their_mean_size": 49.1}, "HSE06-D3 against r²SCAN+rVV10": {"on_each_member's_sign": {"agree": 5, "disagree": 0}, "on_each_pair's_order": {"agree": 10, "disagree": 0}, "mean_difference": -0.076, "mean_absolute_difference_as_percent_of_the_mean_size": 7.9, "mean_absolute_difference_in_changes_between_members_as_percent_of_their_mean_size": 5.2}, "ωB97M-V against r²SCAN+rVV10": {"on_each_member's_sign": {"agree": 5, "disagree": 0}, "on_each_pair's_order": {"agree": 10, "disagree": 0}, "mean_difference": -0.04, "mean_absolute_difference_as_percent_of_the_mean_size": 4.2, "mean_absolute_difference_in_changes_between_members_as_percent_of_their_mean_size": 10.1}}}]}